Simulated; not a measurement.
{"formula": "ScRh4Zn8", "space_group": "I4/mmm", "property": "Bader charges", "method": {"name": "r²SCAN, with Bader's analysis of the density", "program": "our DFT code", "known_error": "In our tests on over 100 crystals, our DFT code's and VASP's mean charges of an element differed by 0.01 e in the median, and by about 0.3 e at most, in perchlorates, where our DFT code's match a calculation with all the electrons."}, "notes": ["A Bader charge is not an oxidation state: in a salt it's usually smaller, and in an alloy it also counts how the atoms share the space.", "Our own script averages the atoms' charges, and gives any maximum of the density on a bond between two like atoms of a non-metal or metalloid to those atoms.", "Electrons between the atoms, as in an electride, count as an atom's unless the density has a maximum there."], "structure": {"cell": {"a": 8.367, "c": 5.591}, "sites": [["Sc", "2a", 0, 0, 0], ["Rh", "8f", 0.25, 0.25, 0.25], ["Zn", "8i", 0.3304, 0, 0], ["Zn", "8j", 0.2761, 0.5, 0]], "relaxed_in": "r²SCAN", "starting_structure": "a guess, made by putting other elements into a known structure and scaling its cell"}, "values": {"mean_charges_e": {"Sc": 1.64, "Rh": -0.8, "Zn": 0.2}, "mean_basin_volumes_Å3": {"Sc": 12.1, "Rh": 18.4, "Zn": 13.8}}, "ground_state": {"method": "r²SCAN", "program": "our DFT code", "energy_above_hull_meV_per_atom": 89, "magnetic_order": "none"}, "run_times": {"this_property": ["Our DFT code, r²SCAN single point with Bader charges (13 atoms, 500 k-points): 36 s on 4 vCPUs (AMD EPYC)."]}}